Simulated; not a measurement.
{"material": "Cmcm HfGe₂(021) on C2 BaTi₂O₅(001)", "family": "metals on semiconductors and insulators", "design": {"substrate": "BaTi2O5", "film": "HfGe2", "fit": 1}, "method": "One abrupt interface between two stoichiometric slabs in vacuum, at 0 K, with the film strained to the substrate. Indices are on the axes of each space group's standard setting. Each crystal was relaxed beforehand in r²SCAN+rVV10 in VASP. The learned potential PET-MAD ranked its faces and endings, and with D3 chose the arrangement, and but for magnetic metals and some other magnets set the film's thinning and inner displacements and each slab's far face, which DFT holds as they are. r²SCAN+rVV10 in our DFT code (PAW, 480 eV, dipole correction) relaxed up to 6 Å on each side of the interface, and the same atoms of each slab alone, for up to three pairs of endings. The values are those of the pair with the highest work of separation less the cost of its two cuts, which is the potential's less what the bare slabs gain in DFT. Band edges are those of the unstrained bulk crystals in HSE06, plus any spin–orbit shift from r²SCAN in VASP, lined up by the atoms' potentials in each slab's middle, and followed to the interface along any field there.", "check_against_measurements": {"summary": "The barriers were compared with published measurements on 249 pairs, whatever face was measured and with a pair's two barriers related by its measured gap, and were 0.45 eV off for electrons and 0.53 for holes (root mean square), with the largest misses on wide gaps. Their differences between two substrates under one metal beat predicting none, though for electrons only narrowly without the gaps of over 5 eV, but those between two metals on one substrate didn't: they were 0.44 eV off against 0.38, though 70% of those measured at 0.2 eV or more had the right sign. The works were compared with those of 62 pairs, mostly from liquid drops on ceramics or glass and then raised by 28% (the median by which the solid metals' calculated surface energies exceed their liquids' measured surface tensions), and were 0.76 J/m² too high on average, most of all on nitrides, SiC and diamond, and their differences were worse than predicting none (1.04 against 0.54 J/m²). The dipole is unchecked. Where two metals' barriers were calculated to differ by 0.65 eV or more, the measured difference was typically a third of that, so a ranking of metals is the calculation's, and may not hold in real contacts. The 25 electron barriers that were calculated at 0.6 eV or less, with 1.5 eV or more for holes, were 0.5 eV too low on average. About a fifth of the library was added after this comparison: most of its magnets, ordered alloys and semimetals, every crystal of over 24 atoms, and those with Pr, Nd or a noble gas. Eleven electron barriers with those metals, seven of them Cr's, were then 0.77 eV off, or 0.43 without Cr on BN, which was 2.2 eV too low. Three more were stopped unfinished.", "properties": {"electron barrier": {"bar": "missed, with an error in a change of substrate of 0.63 eV, against a bar of 0.40 and 1.31 for predicting no change", "least_change_taken_as_resolved": "0.65 eV"}, "hole barrier": {"bar": "missed, with an error in a change of substrate of 0.80 eV, against a bar of 0.40 and 1.71 for predicting no change", "least_change_taken_as_resolved": "0.8 eV"}}, "failed": {"a barrier's change between two metals on one substrate": "an error of 0.44 eV, against a bar of 0.40 and 0.38 for predicting no change", "work of separation": "an error in a change of 1.04 J/m², against a bar of 0.45 and 0.54 for predicting no change"}}, "known_limit": "Against measurements of liquid metals on crystals with a gap, this method's works of separation did worse than predicting no change. They are those of ideal, clean faces, and can be many times the measured ones, above all on diamond, SiC and nitrides. Our DFT code often warns that a k-mesh, which is shifted off Γ, lacks the crystal's symmetry. For 107 bulk crystals with that warning, the HSE06 gaps were within 0.1 eV of VASP's. Its effect on the slabs is untested.", "warnings": ["Nothing tests how far the two crystals would react in time, or whether this interface could be grown. Other faces, endings or oxygen contents can give very different values."], "caution": "Some of these results are doubtful; see the notes after them.", "substrate": {"formula": "BaTi2O5", "space_group": "C2", "lattice_lengths_A": [16.893, 3.917, 9.405], "face": "(001)", "cells_in_the_ending": 2, "outer_planes_before_relaxing": "Ba, O₄ at 0.8 Å, Ti₂ at 1.2 Å, Ti₂O₂ at 1.6 Å", "on_the_relaxed_bare_face": "each element's outermost atom lies at a depth of 0.0 Å for Ba, 0.5 Å for O and 1.0 Å for Ti", "hse06_gap_eV": 3.57, "r2scan_rvv10_gap_without_spin_orbit_coupling_eV": 2.47, "spin_orbit_coupling_included": true, "bare_ionisation_energy_eV": 5.32, "bare_electron_affinity_eV": 1.75}, "film": {"formula": "HfGe2", "space_group": "Cmcm", "lattice_lengths_A": [3.78, 14.938, 3.733], "face": "(021)", "cells_in_the_ending": 1, "outer_planes_before_relaxing": "Ge, Ge at 0.4 Å, Hf₂ at 1.2 Å, Ge at 2.1 Å", "on_the_relaxed_bare_face": "each element's outermost atom lies at a depth of 0.0 Å for Ge and 1.1 Å for Hf", "note": "The lattice lengths are the unstrained crystal's, and the bare levels the strained film's.", "bare_work_function_eV": 4.76}, "fit": "2 cells of HfGe₂(021) on 2 of BaTi₂O₅(001), with [100] along [010], in 66.2 Å² and 144 atoms; the film is strained by +3.6% and +1.2% in the plane and −1.3% along its normal", "values": {"electron_barrier_eV": 0.46, "hole_barrier_eV": 3.11, "work_of_separation_J_per_m2": 0.57, "shortest_distance_across_A": 2.02, "interface_dipole_eV": 2.56}, "standard_errors": {"electron_barrier_eV": 0.2, "hole_barrier_eV": 0.2, "interface_dipole_eV": 0.2}, "definitions": {"electron_barrier_eV": "The substrate's conduction edge less the Fermi level.", "hole_barrier_eV": "The Fermi level less the substrate's valence edge.", "work_of_separation_J_per_m2": "The energy to part the interface into two relaxed slabs, with the film still strained.", "shortest_distance_across_A": "The shortest distance between an atom of the substrate and one of the film.", "interface_dipole_eV": "How far joining raises the film's levels against the substrate's, from where a common vacuum level puts them.", "standard_errors": "Rough allowances for tied endings, a field in a slab, charge in r²SCAN's bands or a semimetal's gap on the k-mesh. They aren't statistical, and leave out the method's own error."}, "search": ["the learned potential PET-MAD, with D3's dispersion, relaxed 32 placings, and has a work of separation of 0.52 J/m² for this one", "BaTi₂O₅(001) is made neutral by a partly filled outer plane, and ends, before relaxing and in 2 cells of its face, in Ba, O₄ at 0.8 Å, Ti₂ at 1.2 Å, Ti₂O₂ at 1.6 Å", "HfGe₂ ends, before relaxing and in one cell of its face, in Ge, Ge at 0.4 Å, Hf₂ at 1.2 Å, Ge at 2.1 Å"], "other_endings": [], "bonding": "shortest distance across 2.02 Å (Hf–O, the film's atom first); contacts within 1.17 times their covalent radii and 0.7 Å of both atoms' shortest: Hf–O 1.5 per nm² at 2.02 Å, Ge–Ba 4.5 per nm² at 3.21–3.58 Å", "structure": {"cell_A": [[7.834, 0.0, 0.0], [-1.959, 8.446, 0.0], [0.0, 0.0, 46.08]], "symbols": "Ba O O O O Ti Ti O O Ti Ti O O O O Ti Ti O O O O Ba Ba O O Ba Ba O O O O Ti Ti O O O O Ti Ti O O Ti Ti O O O O Ba Ba O O O O Ti Ti O O Ti Ti O O O O Ti Ti O O O O Ba Ba O O Ba Ba O O O O Ti Ti O O O O Ti Ti O O Ti Ti O O O O Ba Ge Ge Hf Hf Ge Ge Ge Ge Hf Hf Ge Ge Ge Ge Hf Hf Ge Ge Ge Ge Hf Hf Ge Ge Ge Ge Hf Hf Ge Ge Ge Ge Hf Hf Ge Ge Ge Ge Hf Hf Ge Ge Ge Ge Hf Hf Ge Ge", "substrate_atoms": 96, "positions_from_the_learned_potential_A": [[1.95, 4.48, 7.1], [3.86, 6.22, 7.59], [0.09, 6.24, 7.59], [-1.92, 8.39, 7.83], [1.99, 8.39, 7.83], [3.97, 7.95, 8.12], [0.04, 7.97, 8.1], [5.91, 1.59, 8.3], [1.99, 1.65, 8.1], [0.01, 1.77, 8.66], [3.97, 1.77, 8.65], [0.1, 3.67, 8.79], [3.9, 3.66, 8.76], [5.92, 5.42, 9.61], [2.04, 5.43, 9.54], [3.87, 5.43, 9.5], [-0.16, 5.44, 9.47], [3.98, 7.46, 9.8], [-0.0, 7.47, 9.78], [0.06, 1.43, 10.33], [3.9, 1.43, 10.32], [5.88, 3.0, 11.3], [1.96, 3.05, 11.3], [3.96, 5.24, 11.46], [0.05, 5.25, 11.45], [5.89, 7.49, 11.65], [1.96, 7.48, 11.6], [5.9, 0.64, 12.55], [1.98, 0.64, 12.55], [0.03, 3.07, 13.12], [3.95, 3.07, 13.12], [-0.09, 5.04, 13.36], [3.83, 5.04, 13.36], [5.94, 5.1, 13.36], [2.02, 5.1, 13.36], [3.97, 6.84, 14.08], [0.05, 6.84, 14.08], [5.91, 0.27, 14.24], [1.99, 0.27, 14.24], [0.03, 0.48, 14.54], [3.95, 0.48, 14.54], [0.05, 2.55, 14.85], [3.96, 2.55, 14.85], [5.91, 2.14, 15.09], [2.0, 2.14, 15.09], [0.03, 4.33, 15.36], [3.95, 4.33, 15.36], [1.97, 6.32, 16.02], [5.89, 6.32, 16.02], [3.95, 8.31, 16.67], [0.03, 8.31, 16.67], [0.04, 2.05, 16.94], [3.96, 2.05, 16.94], [5.92, 1.64, 17.18], [2.0, 1.64, 17.18], [5.91, 3.71, 17.5], [1.99, 3.71, 17.5], [0.03, 3.93, 17.79], [3.95, 3.93, 17.79], [0.05, 5.8, 17.95], [3.97, 5.8, 17.95], [5.94, 7.54, 18.67], [2.02, 7.54, 18.67], [3.83, 7.6, 18.67], [-0.09, 7.6, 18.67], [5.91, 1.13, 18.91], [1.99, 1.13, 18.91], [0.02, 3.55, 19.47], [3.95, 3.56, 19.47], [5.88, 5.17, 20.43], [1.97, 5.14, 20.38], [3.97, 7.38, 20.58], [0.05, 7.37, 20.57], [0.0, 1.16, 20.75], [3.92, 1.2, 20.74], [5.92, 2.81, 21.73], [1.96, 2.8, 21.76], [0.07, 5.16, 22.27], [3.91, 5.18, 22.26], [-0.04, 7.19, 22.51], [3.74, 7.21, 22.54], [5.98, 7.17, 22.46], [1.99, 7.21, 22.4], [5.96, 0.55, 23.13], [1.97, 0.54, 23.17], [5.88, 2.42, 23.39], [2.01, 2.4, 23.41], [0.03, 2.57, 23.9], [3.95, 2.64, 23.77], [0.04, 4.7, 23.97], [3.96, 4.71, 23.94], [5.91, 4.29, 24.2], [2.0, 4.27, 24.29], [-0.0, 6.42, 24.49], [3.96, 6.46, 24.45], [5.88, 8.2, 24.86], [0.02, 8.09, 38.98], [1.98, 3.54, 38.69], [1.98, 6.33, 37.81], [3.93, 1.43, 37.61], [3.94, 4.27, 37.15], [0.02, 7.88, 36.51], [1.98, 1.88, 35.73], [1.98, 5.17, 35.27], [1.98, 7.97, 34.55], [3.94, 3.25, 34.31], [0.02, 6.02, 33.64], [1.98, 0.99, 33.24], [1.98, 3.43, 32.38], [1.98, 6.85, 31.98], [3.94, 1.16, 31.28], [0.02, 4.89, 31.08], [-0.0, 7.68, 30.29], [1.97, 2.58, 29.9], [1.98, 5.07, 29.16], [3.94, 0.14, 28.49], [3.94, 3.03, 28.04], [0.08, 6.5, 27.7], [2.09, 1.06, 26.97], [1.99, 4.7, 26.63], [3.94, 8.09, 38.98], [5.9, 3.54, 38.69], [5.9, 6.33, 37.81], [0.02, 1.43, 37.61], [0.02, 4.27, 37.15], [3.94, 7.88, 36.51], [5.89, 1.88, 35.73], [5.9, 5.17, 35.27], [5.89, 7.97, 34.55], [0.02, 3.25, 34.31], [3.93, 6.02, 33.64], [5.9, 0.99, 33.24], [5.9, 3.43, 32.38], [5.9, 6.85, 31.98], [0.02, 1.16, 31.27], [3.94, 4.9, 31.08], [3.96, 7.68, 30.29], [5.9, 2.62, 29.91], [5.9, 5.12, 29.16], [0.02, 0.2, 28.42], [0.02, 3.05, 28.02], [3.88, 6.5, 27.72], [5.78, 1.06, 26.97], [5.9, 4.75, 26.68]], "relaxed_positions_A": [[1.95, 4.48, 7.1], [3.86, 6.22, 7.59], [0.09, 6.24, 7.59], [-1.92, 8.39, 7.83], [1.99, 8.39, 7.83], [3.97, 7.95, 8.12], [0.04, 7.97, 8.1], [5.91, 1.59, 8.3], [1.99, 1.65, 8.1], [0.01, 1.77, 8.66], [3.97, 1.77, 8.65], [0.1, 3.67, 8.79], [3.9, 3.66, 8.76], [5.92, 5.42, 9.61], [2.04, 5.43, 9.54], [3.87, 5.43, 9.5], [-0.16, 5.44, 9.47], [3.98, 7.46, 9.8], [-0.0, 7.47, 9.78], [0.06, 1.43, 10.33], [3.9, 1.43, 10.32], [5.88, 3.0, 11.3], [1.96, 3.05, 11.3], [3.96, 5.24, 11.46], [0.05, 5.25, 11.45], [5.89, 7.49, 11.65], [1.96, 7.48, 11.6], [5.9, 0.64, 12.55], [1.98, 0.64, 12.55], [0.03, 3.07, 13.12], [3.95, 3.07, 13.12], [-0.09, 5.04, 13.36], [3.83, 5.04, 13.36], [5.94, 5.1, 13.36], [2.02, 5.1, 13.36], [3.97, 6.84, 14.08], [0.05, 6.84, 14.08], [5.91, 0.27, 14.24], [1.99, 0.27, 14.24], [0.03, 0.48, 14.54], [3.95, 0.48, 14.54], [0.05, 2.55, 14.85], [3.96, 2.55, 14.85], [5.91, 2.14, 15.09], [2.0, 2.14, 15.09], [0.03, 4.33, 15.36], [3.95, 4.33, 15.36], [1.97, 6.32, 16.02], [5.89, 6.32, 16.02], [3.95, 8.31, 16.67], [0.03, 8.31, 16.67], [0.04, 2.05, 16.94], [3.96, 2.05, 16.94], [5.92, 1.64, 17.18], [2.0, 1.64, 17.18], [5.91, 3.71, 17.5], [1.99, 3.71, 17.5], [0.03, 3.93, 17.79], [3.95, 3.93, 17.79], [0.05, 5.8, 17.95], [3.97, 5.8, 17.95], [5.94, 7.54, 18.67], [2.02, 7.54, 18.67], [3.83, 7.6, 18.67], [-0.09, 7.6, 18.67], [5.91, 1.13, 18.91], [1.99, 1.13, 18.91], [0.02, 3.57, 19.48], [3.94, 3.58, 19.48], [5.88, 5.17, 20.48], [1.96, 5.13, 20.45], [3.98, 7.37, 20.56], [0.04, 7.39, 20.58], [-0.02, 1.19, 20.76], [3.95, 1.25, 20.76], [5.96, 2.85, 21.72], [1.93, 2.79, 21.75], [0.12, 5.34, 22.59], [3.9, 5.19, 22.25], [-0.02, 7.28, 22.41], [3.77, 7.23, 22.56], [6.0, 7.17, 22.5], [2.0, 7.29, 22.42], [6.02, 0.59, 23.09], [1.95, 0.54, 23.22], [5.89, 2.47, 23.39], [2.03, 2.43, 23.43], [0.04, 2.65, 23.95], [3.97, 2.63, 23.69], [0.06, 4.65, 24.23], [3.96, 4.72, 23.95], [5.9, 4.3, 24.2], [2.04, 4.25, 24.26], [-0.03, 6.21, 25.28], [3.96, 6.48, 24.4], [5.86, 8.23, 24.93], [-0.01, 7.94, 39.13], [1.95, 3.4, 38.85], [1.94, 6.18, 37.96], [3.9, 1.28, 37.77], [3.9, 4.12, 37.3], [-0.02, 7.73, 36.66], [1.94, 1.74, 35.88], [1.95, 5.03, 35.42], [1.94, 7.82, 34.7], [3.9, 3.1, 34.46], [-0.02, 5.88, 33.79], [1.94, 0.85, 33.4], [1.94, 3.28, 32.53], [1.94, 6.7, 32.13], [3.89, 1.0, 31.42], [-0.01, 4.76, 31.23], [-0.03, 7.53, 30.43], [1.93, 2.47, 30.08], [1.9, 4.95, 29.29], [3.87, -0.06, 28.64], [3.9, 2.84, 28.28], [0.11, 6.3, 27.3], [2.11, 0.94, 27.06], [2.05, 4.45, 26.87], [3.9, 7.94, 39.13], [5.86, 3.4, 38.85], [5.86, 6.18, 37.96], [-0.02, 1.28, 37.77], [-0.01, 4.12, 37.3], [3.9, 7.73, 36.66], [5.86, 1.74, 35.88], [5.86, 5.03, 35.42], [5.86, 7.82, 34.7], [-0.02, 3.1, 34.46], [3.9, 5.88, 33.79], [5.86, 0.85, 33.4], [5.86, 3.28, 32.53], [5.86, 6.7, 32.13], [-0.01, 1.01, 31.4], [3.9, 4.76, 31.21], [3.92, 7.55, 30.46], [5.87, 2.46, 30.09], [5.92, 4.96, 29.3], [0.0, 0.01, 28.51], [-0.03, 2.87, 28.2], [3.91, 6.34, 27.89], [5.73, 0.87, 27.11], [5.81, 4.52, 26.9]], "largest_force_eV_per_A": 0.057}, "notes_on_the_results": {"warnings": ["BaTi₂O₅'s bare levels, and so the dipole, are those of its partly filled plane, and may be far from a real surface's. So may the line-up, where the crystals hardly bond.", "The Fermi level has reached r²SCAN's own conduction band, whose carriers hold it back, so the barriers are less sure. The edges are read just behind the relaxed atoms."]}, "run_times": ["structure search with the learned potential PET-MAD and D3 (144 atoms): 308 s on 16 vCPUs (AMD EPYC).", "r²SCAN+rVV10 potentials and edges of a bulk crystal in our DFT code (24 atoms): 16 s on 16 vCPUs (AMD EPYC).", "HSE06 band edges of a bulk crystal in our DFT code (24 atoms): 11 s on 60 vCPUs (AMD EPYC).", "r²SCAN+rVV10 relaxation of a slab in our DFT code, 3 runs (48 to 144 atoms): 57 to 730 s each on 16 vCPUs (AMD EPYC, Intel Xeon).", "r²SCAN+rVV10 single point of a slab in our DFT code, 3 runs (48 to 144 atoms): 68 to 390 s each on 16 vCPUs (AMD EPYC)."]}